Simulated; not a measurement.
{"property": "segregation of a dopant, solute or vacancy to a planar fault", "host": "InSb", "host_structure": "zinc-blende", "fault": "intrinsic stacking fault on (1 1 1)", "guest": "interstitial H, at a charge of +1", "series": ["Interstitials at the intrinsic stacking fault on (1 1 1) in zinc-blende InSb"], "definition": "A segregation energy is that of the cell with the guest at a site, less that with it at the reference, 7.6 Å from the fault's middle. A negative one means that the fault binds the guest. The cell has a uniform background of opposite charge, and no free carriers. The record is for this charge alone, which needn't be the stable one. The fault is polar: in r²SCAN an electron's potential energy steps by −0.001 eV across it, as the height rises towards the cation face. So a positive guest lies 0.001 eV higher anywhere above the fault, until free carriers screen the step. Its energies are shifted to count from the crystal on the other side, with the repeated cell's own field taken out. Every method takes r²SCAN's step, so they agree more than they otherwise would.", "method": "r²SCAN, with plane waves and PAW, in a fixed periodic cell of 120 sites, in which the faults lie 19 Å apart and the guest 16.1 Å from its images. The learned potential PET-MAD, which knows no charge, relaxed 20 starts, in the empty spheres and bonds near the fault and far from it. r²SCAN relaxed every atom from 16 starts, among them the potential's lowest forms, shaken and without symmetry. The plane waves faded out smoothly about a cutoff of 510 eV, with Gaussian smearing of 0.01 eV, and energies are taken to zero width. The k-mesh was 2×2×1, shifted off Γ. The DFT code's search for lower electronic states ran on each final structure, and included magnetic ones. HSE06 and PBEsol repeated the main sites as single points on r²SCAN's structures, at 480 and 480 eV. The structures were scaled by 0.995 for PBEsol, which brings the pure host to that functional's own volume. There is no spin–orbit coupling, and no vibration or temperature. Neighbours are listed out to 3.46 Å, or to 1.22 times the nearest one's distance if that is more.", "known_errors": "No segregation energy has been checked against a measurement. Wider or longer cells moved ten guests' energies by 0.003 eV (3%) on average, and at most by 0.019. A search with about three times the starts, and harder shakes, changed one of 32 cases drawn at random by over 0.01 eV: an interstitial H, by 0.08. None of those guests had a lone pair.", "doubts": ["Some of these results are doubtful; see the notes after them."], "segregation_energy_on_the_lowest_site_found_in_the_fault's_own_layers_eV": {"r2SCAN": -0.036, "HSE06": -0.035, "PBEsol": -0.039}, "agreement": "The methods agree on the sign. They span 0.004, or 11% of their mean size.", "sites": [{"height_ang": -0.04, "segregation_energy_eV": {"r2SCAN": -0.02}, "r2SCAN": {"neighbours_ang": "1 Sb at 1.745, 1 In at 2.070", "bader_charge_e": -0.38, "gap_on_a_mesh_that_misses_the_band_edges_eV": 1.16}}, {"height_ang": -1.34, "segregation_energy_eV": {"r2SCAN": 0.331}, "r2SCAN": {"neighbours_ang": "1 Sb at 1.716, 1 In at 3.000, 2 In at 3.135, 2 Sb at 3.248", "bader_charge_e": -0.3, "gap_on_a_mesh_that_misses_the_band_edges_eV": 1.0}}, {"height_ang": -1.82, "segregation_energy_eV": {"r2SCAN": -0.028}, "r2SCAN": {"neighbours_ang": "1 Sb at 1.749, 1 In at 2.060", "bader_charge_e": -0.38, "gap_on_a_mesh_that_misses_the_band_edges_eV": 1.16}}, {"height_ang": 1.98, "segregation_energy_eV": {"r2SCAN": -0.036, "HSE06": -0.035, "PBEsol": -0.039}, "r2SCAN": {"neighbours_ang": "1 Sb at 1.750, 1 In at 2.067", "bader_charge_e": -0.38, "gap_on_a_mesh_that_misses_the_band_edges_eV": 1.16}}, {"height_ang": 3.77, "segregation_energy_eV": {"r2SCAN": -0.004}, "r2SCAN": {"neighbours_ang": "1 Sb at 1.744, 1 In at 2.067", "bader_charge_e": -0.38, "gap_on_a_mesh_that_misses_the_band_edges_eV": 1.15}}, {"height_ang": -3.85, "segregation_energy_eV": {"r2SCAN": -0.011}, "r2SCAN": {"neighbours_ang": "1 Sb at 1.749, 1 In at 2.059", "bader_charge_e": -0.38, "gap_on_a_mesh_that_misses_the_band_edges_eV": 1.15}}, {"height_ang": -5.61, "segregation_energy_eV": {"r2SCAN": 0.01}, "r2SCAN": {"neighbours_ang": "1 Sb at 1.747, 1 In at 2.055", "bader_charge_e": -0.38, "gap_on_a_mesh_that_misses_the_band_edges_eV": 1.17}}, {"height_ang": 5.77, "segregation_energy_eV": {"r2SCAN": 0.0}, "r2SCAN": {"neighbours_ang": "1 Sb at 1.747, 1 In at 2.067", "bader_charge_e": -0.38, "gap_on_a_mesh_that_misses_the_band_edges_eV": 1.18}}, {"height_ang": -7.61, "role": "the reference", "stands_at_eV": 0.0, "r2SCAN": {"neighbours_ang": "1 Sb at 1.748, 1 In at 2.056", "bader_charge_e": -0.38, "gap_on_a_mesh_that_misses_the_band_edges_eV": 1.16}}, {"height_ang": -8.74, "segregation_energy_eV": {"r2SCAN": 0.465}, "r2SCAN": {"neighbours_ang": "1 Sb at 1.713, 2 In at 3.016, 1 In at 3.029, 1 Sb at 3.222, 1 Sb at 3.235, 1 Sb at 3.247", "bader_charge_e": -0.29, "gap_on_a_mesh_that_misses_the_band_edges_eV": 0.93}}, {"height_ang": -9.39, "segregation_energy_eV": {"r2SCAN": 0.003}, "r2SCAN": {"neighbours_ang": "1 Sb at 1.747, 1 In at 2.058", "bader_charge_e": -0.38, "gap_on_a_mesh_that_misses_the_band_edges_eV": 1.14}}], "clean_fault_r2SCAN": {"energy_mJ_per_m2": 35.4, "expansion_along_the_normal_ang": 0.021, "volume_for_each_site_ang3": 35.25}, "perfect_crystal_r2SCAN": {"space_group": "F-43m (216)", "unstrained_cell_to_which_the_indices_refer": {"a_ang": 6.555, "b_ang": 6.555, "c_ang": 6.555, "alpha": 90.0, "beta": 90.0, "gamma": 90.0}, "bulk_modulus_at_fixed_shape_and_sites_GPa": 43, "unstrained_gap_eV": 0.03}, "structures_r2SCAN": {"about": "The atoms are those nearest the guest, in Å from it, with z along the fault's normal.", "cell_ang": [[13.906, -8.029, 0.0], [0.0, 16.057, 0.0], [0.0, 0.0, 18.945]], "at_a_height_of_1.98_ang": ["H 0.000 0.000 0.000", "Sb 0.004 0.003 1.750", "In 0.001 0.000 -2.067", "In -2.422 -1.398 2.345", "In 2.430 -1.399 2.345", "In 0.004 2.805 2.345", "Sb -2.394 -1.382 -2.497", "Sb 0.002 2.766 -2.495", "Sb 2.398 -1.382 -2.495", "Sb -2.314 -4.035 1.343", "Sb -4.652 0.014 1.343", "Sb 2.321 -4.036 1.342", "Sb -2.335 4.028 1.342", "Sb 2.342 4.028 1.342", "Sb 4.659 0.015 1.342", "In -4.662 0.027 -1.504", "In -2.307 -4.052 -1.504", "In -2.353 4.026 -1.504", "In 2.356 4.026 -1.504", "In 2.311 -4.052 -1.504", "In 4.665 0.027 -1.504"], "at_the_reference": ["H 0.000 0.000 0.000", "Sb 1.425 0.823 -0.589", "In -1.680 -0.970 0.680", "In 3.523 -0.766 0.537", "In 1.098 3.434 0.537", "In 1.099 0.635 -3.427", "Sb -1.244 -0.718 3.429", "Sb -1.238 -3.476 -0.477", "Sb -3.629 0.665 -0.477", "Sb 3.403 -0.711 3.357", "Sb 1.086 3.304 3.357", "Sb 3.406 -3.405 -0.457", "Sb -1.246 4.652 -0.457", "Sb 1.090 -2.069 -4.240", "Sb -1.247 1.978 -4.240", "In 1.107 -4.741 0.527", "In -3.553 3.329 0.527", "In 1.104 -2.084 4.293", "In -1.253 1.999 4.293", "In -1.249 -3.381 -3.323", "In -3.553 0.609 -3.323"]}, "notes_on_the_results": {"doubts": ["In HSE06 the DFT code warned of gap_may_close. That is a numerical caution on a cell with little or no gap, and not a finding."]}, "run_times": ["r²SCAN relaxation of the perfect crystal, in the DFT code (2 atoms): 9 s on 8 vCPUs (AMD EPYC).", "r²SCAN relaxation of a fault, with single points of it and of the perfect crystal, in the DFT code, 2 runs (10 to 28 atoms): 60 to 524 s each on 16 vCPUs (Intel Xeon).", "a search of a guest's sites and forms on the learned potential PET-MAD (120 atoms): 62 s on 16 vCPUs (Intel Xeon).", "r²SCAN runs of the wide cell without a guest, in the DFT code, 2 runs (120 atoms): 83 to 186 s each on 16 vCPUs (Intel Xeon).", "r²SCAN relaxation and single point of a guest at one site, in the DFT code, 16 runs (121 atoms): 501 to 2,115 s each on 16 vCPUs (AMD EPYC, Intel Xeon).", "HSE06 single points on r²SCAN's structures, in the DFT code (121 atoms): 1,245 s on 32 vCPUs (AMD EPYC).", "PBEsol search for the perfect crystal's volume, in the DFT code (2 atoms): 16 s on 8 vCPUs (Intel Xeon).", "PBEsol single points on r²SCAN's structures, in the DFT code, 2 runs (121 atoms): 301 to 441 s each on 16 vCPUs (AMD EPYC, Intel Xeon)."]}